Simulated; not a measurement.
{"property": "ideal tensile strength", "host": "TiSi2", "host_structure": "C40", "load": "tension along [1 0 -1 0]", "series": ["Ideal strengths of C40 TiSi2", "The ideal strength of C40 crystals in tension along [1 0 -1 0]"], "definition": "The crystal is stretched along [1 0 -1 0], which is z, with its atoms and the other five stresses relaxed. The x axis is along [-1 2 -1 0]. The ideal strength is the first peak of the true stress against the engineering strain, along a path that keeps the cell's periodicity and the symmetry that the load leaves. It is an upper bound for a crystal with no defects, and real ones usually fail far below it.", "method": "r²SCAN, PBEsol and RPBE each relaxed the crystal and followed its own path, in VASP 6.6.1 (a patched build), in a cell of 9 atoms with 972 k-points and Methfessel–Paxton smearing of 0.2 eV. All values are from plane waves to 600 eV and the PAW datasets Ti_sv_GW and Si. Stresses were corrected for the basis's Pulay stress. An optimiser of ours relaxed whatever the load's symmetry leaves free, until what was left should change the stress by about 1% or 0.02 GPa, though a point, even the peak, can be some 6% high where the crystal is about to give way. The highest point was then nudged, within that symmetry, and relaxed again more tightly. A fall of under 2% or 0.12 GPa isn't counted as a peak. The peak is the highest calculated point, so its strain can be off by half a step, and its stress can be about 2% low. The runs had no spin, and at the highest stress a start from parallel moments found no lower state. r²SCAN's path was tested near its highest stress, and further back if it was unstable there. The test took the phonons by finite displacements (Phonopy), at the 2 wavevectors of a supercell of 18 atoms with 128 k-points, and long waves in every direction from the elastic constants under that stress. It misses instabilities at other wavevectors, and any that has healed by that strain. Wavevectors are in the conventional cell's reciprocal vectors. There is no spin–orbit coupling, zero-point motion or temperature.", "known_errors": "On the cases calculated so far, the main method missed its check against published measurements, most of them taken from abstracts or at second hand: the limit in tension should be at least the strength of the best whiskers, nanowires and sheets, and was 2.4 times that at the median of 31 axes. But it was over 10% below in 5, mostly fcc metals along [1 1 0], whose measurements are themselves doubtful. Over all, the order was right in 84% of the pairs whose measurements differ by over 30%. In a sample of cases, a finer k-mesh with less smearing moved most peaks by under 1%, but several metals' by up to 7%. Where a curve pauses, the mesh can also decide whether that pause counts as the first peak, and so change the value severalfold. Single points in a second code, our DFT code, on the same structures gave most peak stresses within 2%, and all over 1 GPa within 6%. A metal's first slope is less certain than its peak. ", "peak_stress_GPa": {"r2SCAN": 22.8, "PBEsol": 24.4, "RPBE": 21.0}, "agreement": "The methods span 3.4 GPa, or 15% of their mean size.", "strain_at_the_peak_percent": {"r2SCAN": 12.5, "PBEsol": 15.0, "RPBE": 13.6}, "how_the_path_ends": {"r2SCAN, PBEsol and RPBE": "The stress passes through a smooth peak."}, "earlier_instability": "In r²SCAN no tested phonon or long wave is clearly unstable at a strain of 12.5%, where the stress is 100% of its highest.", "peak_stress_over_modulus_under_this_load_r2SCAN": 0.07, "unstrained_crystal": {"space_group": "P6_222 (180)", "conventional_cell_to_which_the_indices_refer": {"r2SCAN": {"a_ang": 4.706, "c_ang": 6.559, "gamma": 120.0}, "PBEsol": {"a_ang": 4.687, "c_ang": 6.544, "gamma": 120.0}, "RPBE": {"a_ang": 4.756, "c_ang": 6.626, "gamma": 120.0}}, "modulus_under_this_load_from_the_elastic_constants_r2SCAN_GPa": 325, "the_same_from_a_parabola_through_the_path's_first_three_points_r2SCAN_GPa": 324, "structure_r2SCAN": {"cell_ang": [[-2.353, 0.0, 4.076], [4.706, 0.0, 0.0], [0.0, 6.559, 0.0]], "atoms_ang": ["Ti -1.177 3.280 2.038", "Ti 2.353 1.093 0.000", "Ti 1.177 5.466 2.038", "Si 1.140 3.280 0.658", "Si 2.353 1.093 2.759", "Si 3.566 5.466 0.658", "Si 1.213 3.280 3.418", "Si 0.000 1.093 1.317", "Si -1.213 5.466 3.418"]}}, "path_r2SCAN": {"columns": ["strain_percent", "stress_GPa", "energy_meV_per_atom", "volume_change_percent", "strain_along_x_percent", "strain_along_y_percent", "the_Ti–Si_bond_that_stretches_most_ang"], "rows": ["0.0 | 0.0 | 0.0 | 0.0 | 0.0 | 0.0 | 2.759", "1.0 | 3.12 | 1.4 | 0.8 | -0.1 | -0.1 | 2.788", "2.5 | 7.34 | 8.3 | 1.9 | -0.3 | -0.2 | 2.831", "5.0 | 13.3 | 30.9 | 3.9 | -0.6 | -0.4 | 2.905", "7.5 | 17.8 | 64.7 | 5.8 | -1.0 | -0.7 | 2.984", "10.0 | 21.0 | 106.5 | 7.6 | -1.3 | -0.9 | 3.074", "12.5 | 22.8 | 153.5 | 9.4 | -1.6 | -1.3 | 3.2", "15.0 | 21.9 | 201.6 | 10.9 | -1.4 | -2.2 | 3.365"]}, "tests_of_stability_r2SCAN": {"columns": ["strain_percent", "lowest_phonon", "stiffness_of_the_softest_long_wave_GPa"], "rows": ["12.5 | 2.12 THz at q = (0, 0, 0.5) | 23.8"]}, "path_PBEsol_strain_percent_and_stress_GPa": "0.0 0.0; 1.0 3.13; 2.5 7.36; 5.0 13.3; 7.5 17.9; 10.0 21.3; 12.5 23.6; 15.0 24.4; 15.6 24.2; 15.9 24.0; 16.2 23.3; 17.5 21.9", "path_RPBE_strain_percent_and_stress_GPa": "0.0 -0.01; 1.0 2.79; 2.5 6.58; 5.0 11.9; 7.5 15.9; 10.0 18.9; 12.5 20.9; 13.2 20.9; 13.6 21.0; 14.1 21.0; 14.5 20.7; 14.8 20.6; 15.0 20.3", "at_the_highest_stress_r2SCAN": {"space_group": "C222 (21)", "stresses_xx_yy_zz_yz_xz_xy_GPa_tension_positive": [-0.01, 0.0, 22.8, 0.0, 0.0, 0.0], "bonds_in_the_cell_with_their_lengths_unstrained_and_here_ang": ["2 Ti–Si: 2.76 to 3.20", "2 Si–Si: 2.76 to 3.12", "4 Ti–Si: 2.70 to 3.03", "2 Si–Si: 2.76 to 2.94", "1 Si–Si: 2.63 to 2.77", "2 Si–Si: 2.63 to 2.71", "4 Ti–Si: 2.70 to 2.78", "5 more sets", "4 Ti–Si: 2.70 to 2.70", "4 Ti–Si: 2.59 to 2.58", "4 Si–Si: 2.55 to 2.54"], "structure": {"cell_ang": [[-2.317, 0.0, 4.585], [4.633, 0.0, 0.0], [0.0, 6.477, 0.0]], "atoms_ang": ["Ti -1.158 3.269 2.293", "Ti 2.317 1.079 0.000", "Ti 1.158 5.367 2.293", "Si 1.138 3.253 0.734", "Si 2.317 1.079 3.200", "Si 3.495 5.383 0.734", "Si 1.179 3.253 3.852", "Si 0.000 1.079 1.386", "Si -1.179 5.383 3.852"]}}, "run_times": ["r²SCAN relaxation of the crystal, in VASP (9 atoms): 406 s on 32 vCPUs (Intel Xeon).", "r²SCAN relaxations along the path, in VASP, 2 runs (9 atoms): 264 to 1,204 s each on 32 vCPUs (AMD EPYC).", "r²SCAN single point at the peak, and a trial of moments, in VASP (9 atoms): 358 s on 32 vCPUs (AMD EPYC).", "r²SCAN phonons and stiffness of the unstrained crystal, in VASP (36 atoms): 4,955 s on 32 vCPUs (AMD EPYC).", "r²SCAN phonons and stiffness of the strained crystal, in VASP (18 atoms): 8,621 s on 32 vCPUs (Intel Xeon).", "PBEsol relaxation of the crystal, in VASP (9 atoms): 133 s on 32 vCPUs (AMD EPYC).", "PBEsol relaxations along the path, in VASP (9 atoms): 1,298 s on 32 vCPUs (Intel Xeon).", "RPBE relaxation of the crystal, in VASP (9 atoms): 125 s on 32 vCPUs (AMD EPYC).", "RPBE relaxations along the path, in VASP, 2 runs (9 atoms): 710 to 1,245 s each on 32 vCPUs (AMD EPYC)."]}